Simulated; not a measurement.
{"title": "Diffusion of Cl through NbB₂, as an interstitial", "series": ["Cl in conducting borides, oxides and phosphides, between the sites", "Light impurities in NbB₂, between the sites"], "method": "Plane-wave PAW DFT in VASP 6.6.1, in a neutral periodic cell of the ideal crystal, of fixed size, with no spin–orbit coupling. The supercells have no spin, though PBEsol tested the guest's main structures for a moment. The learned potentials PET-OMat-S 1.0 and PET-MAD-S 1.6 proposed structures and shaped the optimiser's steps, and give none of the values. r²SCAN relaxed them with quicker settings: a coarse 2×2×2 k-mesh, a smearing of 0.2 eV, a cutoff of 400 eV, and softer PAW datasets, some with fewer semicore shells. Those also gave the guest's force constants, by central differences with the host held still. Its final energies are single points at 500 eV, with the recommended or harder datasets, on a 5×5×5 mesh in the coarse mesh's density (Harris's energy), extrapolated from a smearing of 0.1 eV to none. For those each structure was given any symmetry that it had within 0.1 Å, and stretched to those datasets' lattice, which was relaxed at 800 eV. r²SCAN+rVV10, PBEsol and RPBE gave single points at those structures on the coarse mesh, stretched to each one's own lattice (for r²SCAN+rVV10 only to first order, by the pressure), and take r²SCAN's correction for the mesh and its force constants. Each relaxed its own gases and elements.", "search": "Between them the potentials found 16 forms and tried 94 paths. r²SCAN's runs on those that could matter numbered 13 for single points, 2 for relaxations and 5 for searches for saddles. Each new saddle that converged was followed down to its ends. Twenty random cases were searched again, harder and from another seed but with the same potentials. They gave no path that was over 0.02 eV (1%) lower. The guest may push out a host atom that stays near, but the crystal has no other defect. In a real film, grain boundaries are often much faster than the lattice.", "definitions": "A migration barrier is the highest saddle of the lowest path found on which the guest can travel without end in those directions, over its lowest form. Directions are on the conventional cell's three axes. The diffusivity is a lone interstitial's, from harmonic transition-state theory for each hop found, summed over the crystal's network of them. It counts only the guest's own vibrations, and leaves out the host's, tunnelling, recrossing, expansion, melting and changes of phase. The theory fails where a barrier is under a few kT, and an error of 0.1 eV is 0.75 decades at 400 °C. The activation energy and D₀ are those of the tangent to ln D against 1/kT. The permeability is the interstitials' steady flux times a film's thickness, with 1 bar of each named gas on one side and no guest on the other. It assumes a dilute solution, surfaces in equilibrium with the gases, and that no compound of the guest forms, so under a reactive gas it's only a coefficient, to be scaled down to the guest's real activity. A relaxation volume is the defect's swelling of the crystal at a fixed shape: the rise in the cell's pressure times its volume, over the bulk modulus for an even scaling of the perfect crystal. A free crystal's can differ much where the crystal is anisotropic or its atoms shift under pressure, and a small one even in sign. The strain energy is roughly what the even swelling would release, and hasn't been taken off.", "known_errors": "We found no sound measurement for this sort of guest and host, so these values are unchecked. In tests, a still finer mesh moved barriers by up to 0.04 eV (3%) in eight cases, harder datasets at 600 eV by up to 0.01 eV (1%) in six, and a self-consistent density by as much in five. The fine mesh's own correction can be 0.2 eV (about 10%), so the path that the coarse one chose may not be quite the lowest. The cell's size wasn't tested. Relaxation volumes come from the coarse mesh, and were up to 12% off for five interstitials, and probably about 20% for copper's vacancy, though one doubtful test gave 50%. A hop that seemed to lie well under the highest had only one single point, which can miss its top.", "doubts": ["Some of these results are doubtful; see the notes after them."], "host": {"name": "NbB₂", "structure": "AlB₂ type", "space_group": "P6/mmm (191)", "r²SCAN lattice constants, Å": [3.101, 3.101, 3.322], "r²SCAN bulk modulus, under a uniform stretch with no relaxation, GPa": 297, "supercell": "192 sites, about 12 Å or more from their images", "formation energy, eV per atom": {"r²SCAN": -0.76, "r²SCAN+rVV10": -0.77, "PBEsol": -0.79, "RPBE": -0.72}, "r²SCAN mean Bader charges, e": {"Nb": 1.39, "B": -0.7}}, "traps": "In r²SCAN, the B vacancy binds this guest by 3.36 eV. In r²SCAN, the Nb vacancy binds this guest by 5.04 eV. With vacancies in equilibrium, r²SCAN has at most about 10^-29 of the guests as interstitials at 400 °C. So a measured diffusivity would be that much lower, unless the guest moves faster with vacancies, which wasn't calculated. Such traps lower the effective diffusivity, but not the steady permeation by interstitials.", "values": {"migration barrier in all three dimensions, eV": {"static": {"r²SCAN": 0.76, "r²SCAN+rVV10": 0.81, "PBEsol": 0.93, "RPBE": 0.77}, "with zero-point energies": {"r²SCAN": 0.74, "r²SCAN+rVV10": 0.79, "PBEsol": 0.92, "RPBE": 0.75}}, "agreement": "r²SCAN, r²SCAN+rVV10, PBEsol and RPBE put the lowest static barrier from 0.72 to 0.77 eV, a spread of 7% of r²SCAN's value.", "diffusivity in the fastest direction": {"direction, in r²SCAN at 400 °C": "along [0 0 1]", "log₁₀ D, with D in m²/s": {"100 °C": {"r²SCAN": -16.6, "r²SCAN+rVV10": -17.1, "PBEsol": -16.9, "RPBE": -16.5}, "400 °C": {"r²SCAN": -12.1, "r²SCAN+rVV10": -12.3, "PBEsol": -12.5, "RPBE": -12.0}, "800 °C": {"r²SCAN": -10.0, "r²SCAN+rVV10": -10.1, "PBEsol": -10.4, "RPBE": -9.9}}, "activation energy at 400 °C, eV": {"r²SCAN": 0.75, "r²SCAN+rVV10": 0.79, "PBEsol": 0.74, "RPBE": 0.75}, "log₁₀ D₀ at 400 °C, with D₀ in m²/s": {"r²SCAN": -6.5, "r²SCAN+rVV10": -6.4, "PBEsol": -6.9, "RPBE": -6.4}}, "diffusivity in the slowest direction": {"direction, in r²SCAN at 400 °C": "within the (0 0 1) plane", "log₁₀ D, with D in m²/s": {"100 °C": {"r²SCAN": -17.1, "r²SCAN+rVV10": -17.2, "PBEsol": -18.7, "RPBE": -16.6}, "400 °C": {"r²SCAN": -12.6, "r²SCAN+rVV10": -12.6, "PBEsol": -13.1, "RPBE": -12.3}, "800 °C": {"r²SCAN": -10.5, "r²SCAN+rVV10": -10.5, "PBEsol": -10.5, "RPBE": -10.3}}, "activation energy at 400 °C, eV": {"r²SCAN": 0.75, "r²SCAN+rVV10": 0.76, "PBEsol": 0.93, "RPBE": 0.71}, "log₁₀ D₀ at 400 °C, with D₀ in m²/s": {"r²SCAN": -6.9, "r²SCAN+rVV10": -6.9, "PBEsol": -6.2, "RPBE": -6.9}}, "log₁₀ of the permeability in the fastest direction, in atoms m⁻¹ s⁻¹": {"under Cl₂": {"100 °C": {"r²SCAN": -145.6, "r²SCAN+rVV10": -144.1, "PBEsol": -142.8, "RPBE": -145.4}, "400 °C": {"r²SCAN": -72.9, "r²SCAN+rVV10": -72.1, "PBEsol": -71.6, "RPBE": -72.8}, "800 °C": {"r²SCAN": -39.2, "r²SCAN+rVV10": -38.6, "PBEsol": -38.5, "RPBE": -39.1}}, "under HCl and H₂": {"100 °C": {"r²SCAN": -158.9, "r²SCAN+rVV10": -157.3, "PBEsol": -155.6, "RPBE": -157.8}, "400 °C": {"r²SCAN": -80.5, "r²SCAN+rVV10": -79.6, "PBEsol": -78.9, "RPBE": -79.8}, "800 °C": {"r²SCAN": -44.1, "r²SCAN+rVV10": -43.5, "PBEsol": -43.2, "RPBE": -43.7}}}}, "the lowest form, in r²SCAN": {"form": "The guest lies 1.17 Å from the nearest site, which is one of B.", "guest's nearest atoms' distances, Å": {"B": [1.73]}, "guest's Bader charge, e": -1.0, "guest's Bader volume, Å³": 12.2, "quanta of the guest's vibrations, meV": [55, 55, 61], "relaxation volume, Å³": 24.3, "strain energy of the fixed cell, eV": 0.3, "atoms around the guest (x y z from it, Å)": "B 0.00 0.00 1.73; Nb -1.86 -1.07 -0.72; Nb 0.00 2.15 -0.72; Nb 1.86 -1.07 -0.72; B 0.00 0.00 -2.35; B 1.63 0.94 1.46; B 0.00 -1.88 1.46; B -1.63 0.94 1.46; B 1.57 0.91 -2.21; B 0.00 -1.81 -2.21; B -1.57 0.91 -2.21; B -1.55 -2.67 1.18; B -3.08 -0.01 1.18; B 1.54 2.67 1.18; B 3.08 -0.01 1.18; B 1.55 -2.67 1.18; B -1.54 2.67 1.18"}, "the highest saddle for travel in all three dimensions, in r²SCAN": {"on a hop in which": "the guest moves 1.04 Å", "form": "The guest lies 1.1 Å from the nearest site, which is one of B.", "guest's nearest atoms' distances, Å": {"B": [1.71, 1.95], "Nb": [2.22, 2.22]}, "guest's Bader charge, e": -1.1, "guest's Bader volume, Å³": 12.4, "quanta of the guest's vibrations across the path, meV": [63, 65], "relaxation volume, Å³": 24.6, "strain energy of the fixed cell, eV": 0.31, "atoms around the guest (x y z from it, Å)": "B 0.70 -0.40 1.51; B -1.34 0.77 1.19; Nb -1.40 -1.40 -1.00; Nb 0.51 1.91 -1.00; B 2.12 0.61 1.20; B 0.53 -2.14 1.20; B 0.43 -0.25 -2.49; Nb 2.12 -1.22 -0.72; B -1.13 0.65 -2.39; B -2.68 -0.25 0.98; B -1.12 2.45 0.98; B 1.99 0.65 -2.39; B 0.43 -2.05 -2.39; Nb -2.68 1.55 -0.75; Nb -1.10 -1.16 2.78; Nb 0.45 1.53 2.78; B -1.08 -2.90 0.97; B 1.97 2.39 0.97; B -2.64 -2.04 0.97; B 0.44 3.31 0.97"}, "path": {"about": "These hops can be repeated without end, with any steps between forms that differ by under 0.35 Å, which are taken to have no barrier and aren't listed. Energies here are r²SCAN's with the quicker settings, which can be 0.1 eV or more off, over form A, which is the lowest. A form with no energy wasn't fully relaxed in DFT, and its shape may be a learned potential's.", "forms": {"A": {"energy, eV": 0.0, "form": "The guest lies 1.17 Å from the nearest site, which is one of B.", "guest's nearest atoms' distances, Å": {"B": [1.73]}}, "B": {"energy, eV": 0.12, "form": "The guest lies 1.11 Å from the nearest site, which is one of B.", "guest's nearest atoms' distances, Å": {"B": [1.69, 1.69]}}}, "hops": [{"from": "A", "to": "B", "in which": "the guest moves 1.04 Å", "top, eV": 0.71}, {"from": "B", "to": "A", "in which": "the guest moves 1.04 Å", "top, eV": 0.71}]}, "notes_on_the_results": {"doubts": ["In r²SCAN, vacancies of all its elements, in the crystal's own proportions, cost only -0.20 eV each. So the real crystal is probably full of them, and the ideal one may describe it poorly.", "The fixed cell holds 0.30 eV of strain with the lowest interstitial, and in a larger one its energy would probably be lower by half of that or more.", "The fixed cell holds 0.31 eV of strain with the highest saddle, and in a larger one its energy would probably be lower by half of that or more."]}, "run_times": ["a perfect crystal, relaxed in r²SCAN in VASP, 4 runs (1 to 12 atoms): 56 to 417 s each on 32 vCPUs (AMD EPYC, Intel Xeon).", "a perfect crystal, relaxed in PBEsol in VASP, 3 runs (1 to 12 atoms): 43 to 209 s each on 32 vCPUs (AMD EPYC, Intel Xeon).", "a perfect crystal, relaxed in RPBE in VASP, 3 runs (1 to 12 atoms): 41 to 324 s each on 32 vCPUs (AMD EPYC).", "a perfect crystal, relaxed in r²SCAN+rVV10 in VASP, 3 runs (1 to 12 atoms): 102 to 400 s each on 32 vCPUs (AMD EPYC, Intel Xeon).", "a reference gas, relaxed in r²SCAN in VASP, with its vibrations, 3 runs (2 atoms): 197 to 272 s each on 16 vCPUs (AMD EPYC).", "a reference gas, relaxed in PBEsol in VASP, with its vibrations, 3 runs (2 atoms): 118 to 195 s each on 16 vCPUs (AMD EPYC).", "a reference gas, relaxed in RPBE in VASP, with its vibrations, 3 runs (2 atoms): 90 to 118 s each on 16 vCPUs (AMD EPYC).", "a reference gas, relaxed in r²SCAN+rVV10 in VASP, with its vibrations, 3 runs (2 atoms): 550 to 918 s each on 16 vCPUs (AMD EPYC).", "single points in r²SCAN and r²SCAN+rVV10 in VASP, with Bader charges by critic2, and r²SCAN's levels on the fine mesh, 6 runs (192 to 193 atoms): 4,691 to 13,828 s each on 32 vCPUs (AMD EPYC, Intel Xeon).", "a PBEsol single point in VASP, on the coarse mesh, 6 runs (192 to 193 atoms): 798 to 1,449 s each on 16 vCPUs (AMD EPYC, Intel Xeon).", "a RPBE single point in VASP, on the coarse mesh, 6 runs (192 to 193 atoms): 1,314 to 1,507 s each on 16 vCPUs (AMD EPYC, Intel Xeon).", "a search for forms and paths with the learned potential PET-OMat-S 1.0, which only proposes structures (193 atoms): 1,554 s on 8 vCPUs (AMD EPYC).", "a search for forms and paths with the learned potential PET-MAD-S 1.6, which only proposes structures (193 atoms): 2,653 s on 8 vCPUs (AMD EPYC).", "the choice of the next runs, with any further paths from the learned potential PET-OMat-S 1.0, 7 runs: 2 to 59 s each on 4 vCPUs (AMD EPYC, Intel Xeon).", "a r²SCAN single point in VASP, to screen a proposed structure, 13 runs (193 atoms): 1,143 to 1,823 s each on 16 vCPUs (AMD EPYC, Intel Xeon).", "a r²SCAN relaxation in VASP, with the guest's force constants, 2 runs (193 atoms): 3,153 to 4,011 s each on 32 vCPUs (AMD EPYC, Intel Xeon).", "a r²SCAN search for a saddle in VASP, with the guest's force constants and a descent to its ends, 4 runs (193 atoms): 2,833 to 8,306 s each on 32 vCPUs (AMD EPYC).", "a r²SCAN search for a saddle in VASP, from an elastic band, with the guest's force constants and a descent to its ends (193 atoms): 46,527 s on 32 vCPUs (AMD EPYC).", "PBEsol single points in VASP, with and without spin, 2 runs (193 atoms): 2,465 to 3,203 s each on 16 vCPUs (AMD EPYC)."]}